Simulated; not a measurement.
{"property": "binding of a point defect to a dislocation", "host": "Mo", "host_structure": "bcc", "dislocation": "1/2⟨111⟩ edge dislocation", "burgers_vector": "1/2⟨111⟩, 2.71 Å long", "line": "⟨112⟩", "glide_plane": "{110}", "defect": "Fe in place of Mo", "series": ["Substitutes for Mo, and its vacancy, at the 1/2⟨111⟩ edge dislocation in Mo, by defect", "Fe in place of Mo at the dislocations of Mo, by dislocation", "Substitutional Fe at the 1/2⟨111⟩ edge dislocation in bcc elements, by host"], "definition": "The defect's energy in the perfect crystal less that at its best place found at the core, each over the same cell without it, so that a positive value means attraction. The defect is defined by the atoms added and removed, and may take any shape.", "cell": "A periodic cell of 609 atoms, 7.7 Å long along the line, has two straight dislocations of opposite sign. Each lies 24 Å from the nearest other, and the cell was strained to cancel its mean normal stresses across the line, which leaves shear stresses of up to 0.1 GPa. One dislocation takes the defect.", "method": "Plane-wave PAW DFT in our DFT code, at 0 K, with no vibrations or spin–orbit coupling. Every run has a cutoff of 330 eV (the middle of its fade, and below the program's default for many elements) and Gaussian smearing of 0.25 eV. PBEsol relaxed the structures, at its own lattice. The values in r²SCAN and RPBE are single points on those, scaled to each one's own volume. Each supercell's energy follows our DFT code's search for lower electronic states, magnetic ones included. The reference is a perfect supercell of 216 atoms with the same length along the line. Forces are under 0.02 eV/Å, with the atoms over 11 Å across the line from the defect held, on a 1×1×2 k-mesh that is shifted by a quarter step. Half-shifted meshes of 1×2×7 and 3×3×8 in the two cells, run from the same moments with no new search, change PBEsol's binding by +0.03 eV, which is added to each method's value. They also decide between places within 0.08 eV.", "search": "At the core the learned potential PET-OMat made 48 relaxations, from unlike sites and from random leaps. DFT relaxed 6 structures: the lowest of those and some sites picked for their strain or bonding. The perfect crystal was searched likewise, with 1 in DFT.", "known_errors": "This kind of calculation narrowly missed its check against measurements. r²SCAN gave 9 of 13 bindings within a factor of 1.5 (median error 18%), while H in Al, N in Fe, O in Ta and Ag in Al were 36 to 70% too weak. Differences between like cases had 13 of 16 signs right, but a median error of 53%, where 50% was allowed. That covers only the hosts Al, Fe, Ni, Cu, Ag, Ta and W. In a test with embedded-atom potentials, this cell bound a vacancy 6% more strongly in W and 2% more strongly in Fe than a cell over twice as wide. In 5 DFT repeats, a line at least half as long again changed the binding by 0.015 eV (3%) on average. In 11 random cases, a search twice as wide and from another seed changed none by over 0.03 eV (3%). On nine bindings in Al, Cu, Mo and W, eight of them in smaller cells, r²SCAN in VASP differed by 0.012 eV (2%) on average, and by at most 0.035 eV (9%). On 27 in Al, Nb and Ta it differed by 0.029 eV (4%) on average, and most for Fe, whose moments differed too: by 0.12 eV (14%) in Ta, and by 0.23 eV in Nb, where our DFT code found no binding. In 58 tests of r²SCAN, PBEsol and RPBE on small cells, these settings gave forces within 0.5% of those at 600 eV with the default cores.", "doubts": ["Some of these results are doubtful; see the notes after them."], "binding_energy_eV": {"PBEsol": 1.14, "r²SCAN": 0.79, "RPBE": 0.88}, "agreement": "All find attraction. They span 0.35 eV, or 37% of their mean size.", "by_place": {"about": "PBEsol's binding at each unlike place that it relaxed, on the relaxations' mesh, plus the finer meshes' change of the best place's binding. So the other rows can be 0.1 eV off.", "columns": ["x from the core's middle (Å)", "y", "the clean site's volume (% over the crystal's)", "nearest atoms", "binding (eV)"], "rows": [[-0.2, -0.8, -3.3, "12 Mo at 2.38–2.93 Å", 1.14], [0.7, -0.8, -3.4, "12 Mo at 2.38–2.93 Å", 1.11], [-1.9, -0.8, -2.7, "11 Mo at 2.37–2.96 Å", 0.92], [-0.2, -2.9, -4.9, "14 Mo at 2.56–3.11 Å", 0.33], [0.4, 1.8, 15.5, "9 Mo at 2.56–3.18 Å", 0.02], [-4.7, -13.9, 0.0, "14 Mo at 2.69–3.11 Å", -0.03, "between the dislocations"]]}, "structures_in_PBEsol": {"about": "Of the main states. Atoms are given in Å from the guest, with z along the line, and at the core y normal to {110}. The crystal's nearest neighbours are 2.71 Å apart. A Löwdin charge depends on its basis, and suits only a comparison of the two places.", "clean_core": {"atoms_unlike_the_crystal's_by_common_neighbour_analysis_in_7.67_ang_of_line": {"other": 12}}, "at_the_core": {"ang_from_the_core's_middle": 0.9, "side": "the extra half-plane's (compressed)", "clean_site's_Voronoi_volume_percent_over_the_crystal's": -3.3, "nearest_atoms": "12 Mo at 2.38–2.93 Å", "ang_off_its_site": 0.2, "host_atoms_that_moved_over_0.3_bonds": 0, "Lowdin_charge_e": 0.31, "moment_added_to_the_cell_muB": 0.0, "atoms": ["Fe 0.00 0.00 0.00", "Mo 2.35 0.35 0.08", "Mo -2.35 0.36 -0.07", "Mo -0.86 -2.00 1.27", "Mo 0.85 -2.01 -1.27", "Mo 0.80 0.20 2.59", "Mo -0.80 0.21 -2.60", "Mo 0.56 2.47 1.25", "Mo -0.60 2.47 -1.25", "Mo -1.71 -1.97 -1.27", "Mo 1.70 -1.98 1.27", "Mo 1.60 0.24 -2.43", "Mo -1.60 0.25 2.44", "Mo 2.70 2.62 -1.22", "Mo -2.72 2.63 1.23"]}, "in_the_perfect_crystal": {"nearest_atoms": "14 Mo at 2.70–3.09 Å", "ang_off_its_site": 0.0, "host_atoms_that_moved_over_0.3_bonds": 0, "Lowdin_charge_e": 0.49, "moment_added_to_the_cell_muB": 2.8, "guest's_Hirshfeld_moment_muB": 2.28, "atoms": ["Fe 0.00 0.00 0.00", "Mo -0.90 2.20 1.27", "Mo 0.90 -2.20 -1.28", "Mo 2.70 0.00 0.00", "Mo -2.70 0.00 -0.01", "Mo -0.90 -2.21 1.28", "Mo 0.90 0.00 2.55", "Mo 0.90 2.21 -1.28", "Mo -0.90 0.00 -2.55", "Mo -1.79 0.00 2.52", "Mo 1.79 0.00 -2.52", "Mo 1.78 -2.19 1.27", "Mo 1.79 2.19 1.26", "Mo -1.79 -2.19 -1.26", "Mo -1.78 2.19 -1.27"]}}, "notes_on_the_results": {"doubts": ["The defect's moment at the core is 2.2 μB in r²SCAN, but its structure was relaxed with 0.0."]}, "run_times": ["PBEsol relaxation of the host alone in the dipole's cell, with a search for lower electronic states, in our DFT code (609 atoms): 185 s on one H200.", "a search of a defect's sites and shapes, with the learned potential PET-OMat, 2 runs (216 to 609 atoms): 91 to 182 s each on 16 vCPUs (AMD EPYC).", "PBEsol relaxation of the defect in the dipole's cell, with a search for lower electronic states, in our DFT code, 5 runs (609 atoms): 144 to 304 s each on one H200.", "PBEsol relaxation of the defect in the dipole's cell, with a search for lower electronic states, in our DFT code (609 atoms): 213 s on one H100.", "PBEsol single point of the host alone in the dipole's cell, on a finer mesh, in our DFT code (609 atoms): 42 s on one H200.", "PBEsol single point of the defect in the dipole's cell, on a finer mesh, in our DFT code, 2 runs (609 atoms): 47 to 57 s each on one H200.", "r²SCAN single point of the defect in the dipole's cell, with a search for lower electronic states, in our DFT code (609 atoms): 168 s on one H200.", "r²SCAN single point of the host alone in the dipole's cell, with a search for lower electronic states, in our DFT code (609 atoms): 339 s on one H100.", "RPBE single point of the defect in the dipole's cell, with a search for lower electronic states, in our DFT code (609 atoms): 128 s on one H200.", "RPBE single point of the host alone in the dipole's cell, with a search for lower electronic states, in our DFT code (609 atoms): 151 s on one H200.", "PBEsol relaxation of the host alone in the perfect supercell, with a search for lower electronic states, in our DFT code (216 atoms): 730 s on 16 vCPUs (AMD EPYC).", "PBEsol relaxation of the defect in the perfect supercell, with a search for lower electronic states, in our DFT code (216 atoms): 956 s on 16 vCPUs (Intel Xeon).", "PBEsol single point of the host alone in the perfect supercell, on a finer mesh, in our DFT code (216 atoms): 25 s on one H200.", "PBEsol single point of the defect in the perfect supercell, on a finer mesh, in our DFT code (216 atoms): 57 s on one H200.", "r²SCAN single point of the defect in the perfect supercell, with a search for lower electronic states, in our DFT code (216 atoms): 1,116 s on 16 vCPUs (AMD EPYC).", "r²SCAN single point of the host alone in the perfect supercell, with a search for lower electronic states, in our DFT code (216 atoms): 1,361 s on 16 vCPUs (AMD EPYC).", "RPBE single point of the defect in the perfect supercell, with a search for lower electronic states, in our DFT code (216 atoms): 842 s on 16 vCPUs (AMD EPYC).", "RPBE single point of the host alone in the perfect supercell, with a search for lower electronic states, in our DFT code (216 atoms): 723 s on 16 vCPUs (AMD EPYC)."]}